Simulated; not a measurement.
{"formula": "KRaGdWO6", "space_group": "F-43m", "property": "refractive index and optical absorption", "method": {"name": "r²SCAN by independent particles, moved to HSE06's gap, without excitons, local fields, phonons or spin–orbit coupling", "program": "dft", "known_error": "We have no test on magnets, and in our tests on 54 other crystals with direct gaps over 1.2 eV, it missed the refractive index measured below the gap by 3% on average."}, "notes": ["In a magnet one shift for all transitions is crude, and those within an ion's own shell, which colour many such crystals, are missing. If p, d or f levels of W form a band edge, spin–orbit coupling mixes them, which can brighten a weak or forbidden transition, though not one that parity forbids. r²SCAN misplaces the f levels of Gd, so the transitions from or to them are unreliable.", "The onsets share the error of HSE06's gap. In our tests on 25 oxides of early transition metals to which it gave 2 to 4 eV, HSE06 missed the measured gap, mostly an edge of absorption, by 0.4 eV on average, and was usually too wide.", "The remaining notes are on the crystal's structure and ground state.", "Nearly all the compounds of Ra from which the hull is built are copies of like elements' compounds, so a missing competing phase is likelier than usual.", "The gap in r²SCAN is typically 20 to 30% too narrow, by our tests.", "r²SCAN can choose the wrong magnetic order, or give one to a crystal that really has none."], "caution": "The crystal's structure or ground state is in some doubt; see the notes after the results.", "structure": {"cell": {"a": 8.445}, "sites": [["K", "4a", 0, 0, 0], ["Ra", "4b", 0.5, 0.5, 0.5], ["Gd", "4c", 0.25, 0.25, 0.25], ["W", "4d", 0.75, 0.75, 0.75], ["O", "24g", 0.5215, 0.25, 0.25]], "relaxed_in": "r²SCAN", "starting_structure": "a guess, made by putting other elements into another crystal's structure, with its cell estimated from like compounds, by learned potentials and a fit to DFT's volumes"}, "values": {"refractive_index_at_long_wavelengths": 2.08, "electronic_permittivity": 4.32, "refractive_index_at_589_nm": 2.14, "abbe_number": 24, "onset_of_direct_absorption_at_1_per_μm_eV": 4.13, "onset_above_band_gap_eV": 0.28, "onset_of_direct_absorption_at_10_per_μm_eV": 4.55, "direct_absorption_at_589_nm_per_μm": 0, "efficiency_of_an_ideal_solar_cell_0.5_μm_thick_by_direct_absorption_percent": 0.0}, "ground_state": {"method": "r²SCAN", "program": "dft", "energy_above_hull_meV_per_atom": 0, "magnetic_order": "ferromagnetic", "kind_of_order_is_decided_in_this_method": false}, "notes_on_the_results": {"notes": ["Every transition is moved up by 0.96 eV, which makes the least direct gap 3.87 eV, as in HSE06. The band gap in HSE06 is 3.85 eV, and without phonons nothing is absorbed between the two.", "The transition across r²SCAN's least direct gap, at X, is forbidden or nearly so: its Kane energy 2|p|²/m is under 0.01 eV. The first transition at that point whose mean Kane energy is 1 eV or more lies 0.34 eV higher.", "Up to 11 eV, the mean ε₂, smoothed by 0.1 eV, has peaks of 8.1 at 5.8 eV, 2.2 at 7.9 eV and 5.2 at 9.9 eV.", "The remaining notes are on the crystal's structure and ground state.", "The magnetic order is undecided, since the lowest states are too close to rank with confidence.", "The gap depends on the order: in r²SCAN and on the same k-points, another state, with opposed spins and no net moment, has a gap that is 0.08 eV wider."]}, "run_times": {"this_property": ["HSE06 single point (10 atoms, 4×4×4 k-mesh, spin-polarised): 24 s on 16 vCPUs (Intel Xeon).", "r²SCAN single point with independent-particle optics, 2 runs (10 atoms, 8×8×8 k-mesh, spin-polarised): 96 s (1 k-point for the optics, 39 empty bands) and 12 min (55 empty bands, k·p interpolation between the k-points) on 4 vCPUs (Intel Xeon).", "Together these used 60 vCPU-minutes."]}}